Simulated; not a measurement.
{"series": "Solutes and the host's own atoms diffusing along the Σ9 (221)[1-10] symmetric tilt boundary of Al (fcc)", "what_changes": "the moving element", "about": "These values are gathered from the members' own records, and the series may have further members that aren't given here. A pair of members is compared in the methods that have both. The methods disagree on it if two put it in opposite orders, each by more than any stated margin, and it's otherwise too close to tell if one is within that margin. Signs are counted likewise. A percentage is null where the mean size is within the margin. Agreement between methods doesn't show that they're right.", "quantities": [{"quantity": "activation energy in the easiest direction, in eV", "methods_and_checks": [{"for": ["H", "O", "F", "Mg", "Al's own atoms", "Si", "Ti", "Ni", "Cu", "Zn", "Ga", "Ge"], "about": "r²SCAN forms and saddles in the DFT code, from a learned potential's search, with the other methods as single points on those structures, scaled to their own lattices. They're at 0 K, with one defect in a small periodic cell. Each activation energy counts from the lowest state in its own cell, so a boundary that binds the mover can have a higher one than the crystal and still carry more. H, B, C, N and O were made to travel only as interstitials. This sort missed its lab check, of activation energies in metals. Differences between guests in one metal were off by 0.41 eV, or 148% of their measured size. Differences between metals' self-diffusion were off by 0.50 eV, or 54% of their measured size. Most guests' measurements are of the triple product, which includes segregation, and were compared with the route's top over the guest in the perfect crystal. The median of three of our higher-energy boundaries stood for a polycrystal. Each was taken in its easiest direction, though a real polycrystal needs the harder ones too."}, {"for": ["Fe"], "about": "r²SCAN forms and saddles in the DFT code, from a learned potential's search, with the other methods as single points on those structures, scaled to their own lattices. They're at 0 K, with one defect in a small periodic cell. Each activation energy counts from the lowest state in its own cell, so a boundary that binds the mover can have a higher one than the crystal and still carry more. H, B, C, N and O were made to travel only as interstitials. This sort missed its lab check, of activation energies in metals. Differences between guests in one metal were off by 0.41 eV, or 148% of their measured size. Differences between metals' self-diffusion were off by 0.50 eV, or 54% of their measured size. Most guests' measurements are of the triple product, which includes segregation, and were compared with the route's top over the guest in the perfect crystal. The median of three of our higher-energy boundaries stood for a polycrystal. Each was taken in its easiest direction, though a real polycrystal needs the harder ones too."}], "members": [{"member": "H", "r²SCAN": 0.14, "PBEsol": 0.09, "RPBE": 0.13}, {"member": "O", "r²SCAN": 0.79, "PBEsol": 0.67, "RPBE": 0.65}, {"member": "F", "r²SCAN": 0.4, "PBEsol": 0.3, "RPBE": 0.32}, {"member": "Mg", "note": "For Mg in place of Al, with one Al vacancy, at the boundary: its highest hop along [1-10] moves 4 atoms at once, by 8.8 Å in all, in a cell only 10.2 Å wide, so its barrier may depend on that width.", "r²SCAN": 0.82, "PBEsol": 0.7, "RPBE": 0.65}, {"member": "Al's own atoms", "r²SCAN": 0.88, "PBEsol": 0.75, "RPBE": 0.7}, {"member": "Si", "r²SCAN": 0.78, "PBEsol": 0.68, "RPBE": 0.62}, {"member": "Ti", "r²SCAN": 1.55, "PBEsol": 1.24, "RPBE": 1.18}, {"member": "Fe", "r²SCAN": 0.84, "PBEsol": 0.93, "RPBE": 0.84}, {"member": "Ni", "r²SCAN": 0.74, "PBEsol": 0.64, "RPBE": 0.6}, {"member": "Cu", "r²SCAN": 0.57, "PBEsol": 0.49, "RPBE": 0.44}, {"member": "Zn", "r²SCAN": 0.79, "PBEsol": 0.64, "RPBE": 0.67}, {"member": "Ga", "r²SCAN": 0.82, "PBEsol": 0.77, "RPBE": 0.68}, {"member": "Ge", "r²SCAN": 0.78, "PBEsol": 0.67, "RPBE": 0.61}], "agreement": {"margin": 0.05, "PBEsol against r²SCAN": {"on_each_member's_sign": {"agree": 13, "disagree": 0}, "on_each_pair's_order": {"agree": 52, "disagree": 0, "too_close_to_tell": 26}, "mean_difference": -0.102, "mean_absolute_difference_as_percent_of_the_mean_size": 15.3, "mean_absolute_difference_in_changes_between_members_as_percent_of_their_mean_size": 27.6}, "RPBE against r²SCAN": {"on_each_member's_sign": {"agree": 13, "disagree": 0}, "on_each_pair's_order": {"agree": 49, "disagree": 0, "too_close_to_tell": 29}, "mean_difference": -0.139, "mean_absolute_difference_as_percent_of_the_mean_size": 18.3, "mean_absolute_difference_in_changes_between_members_as_percent_of_their_mean_size": 29.7}}}, {"quantity": "segregation energy of the lowest state, in eV (negative where it's bound)", "methods_and_checks": [{"for": ["H", "O", "F", "Mg", "Si", "Ni", "Cu", "Zn", "Ga", "Ge"], "about": "r²SCAN forms and saddles in the DFT code, from a learned potential's search, with the other methods as single points on those structures, scaled to their own lattices. They're at 0 K, with one defect in a small periodic cell. Each activation energy counts from the lowest state in its own cell, so a boundary that binds the mover can have a higher one than the crystal and still carry more. H, B, C, N and O were made to travel only as interstitials. This sort missed its lab check, of activation energies in metals. Differences between guests in one metal were off by 0.41 eV, or 148% of their measured size. Differences between metals' self-diffusion were off by 0.50 eV, or 54% of their measured size. Most guests' measurements are of the triple product, which includes segregation, and were compared with the route's top over the guest in the perfect crystal. The median of three of our higher-energy boundaries stood for a polycrystal. Each was taken in its easiest direction, though a real polycrystal needs the harder ones too."}, {"for": ["Ti"], "about": "r²SCAN forms and saddles in the DFT code, from a learned potential's search, with the other methods as single points on those structures, scaled to their own lattices. They're at 0 K, with one defect in a small periodic cell. Each activation energy counts from the lowest state in its own cell, so a boundary that binds the mover can have a higher one than the crystal and still carry more. H, B, C, N and O were made to travel only as interstitials. This sort missed its lab check, of activation energies in metals. Differences between guests in one metal were off by 0.41 eV, or 148% of their measured size. Differences between metals' self-diffusion were off by 0.50 eV, or 54% of their measured size. Most guests' measurements are of the triple product, which includes segregation, and were compared with the route's top over the guest in the perfect crystal. The median of three of our higher-energy boundaries stood for a polycrystal. Each was taken in its easiest direction, though a real polycrystal needs the harder ones too. The perfect crystal's energy, from which a segregation energy counts, is corrected to a cell of 256 sites, by r²SCAN's change there, in every method. Ti in Al still feels its images in these cells. "}, {"for": ["Fe"], "about": "r²SCAN forms and saddles in the DFT code, from a learned potential's search, with the other methods as single points on those structures, scaled to their own lattices. They're at 0 K, with one defect in a small periodic cell. Each activation energy counts from the lowest state in its own cell, so a boundary that binds the mover can have a higher one than the crystal and still carry more. H, B, C, N and O were made to travel only as interstitials. This sort missed its lab check, of activation energies in metals. Differences between guests in one metal were off by 0.41 eV, or 148% of their measured size. Differences between metals' self-diffusion were off by 0.50 eV, or 54% of their measured size. Most guests' measurements are of the triple product, which includes segregation, and were compared with the route's top over the guest in the perfect crystal. The median of three of our higher-energy boundaries stood for a polycrystal. Each was taken in its easiest direction, though a real polycrystal needs the harder ones too."}], "members": [{"member": "H", "r²SCAN": -0.39, "PBEsol": -0.32, "RPBE": -0.32}, {"member": "O", "r²SCAN": -0.38, "PBEsol": -0.28, "RPBE": -0.3}, {"member": "F", "r²SCAN": -0.66, "PBEsol": -0.59, "RPBE": -0.52}, {"member": "Mg", "note": "For Mg in place of Al, with one Al vacancy, at the boundary: its highest hop along [1-10] moves 4 atoms at once, by 8.8 Å in all, in a cell only 10.2 Å wide, so its barrier may depend on that width.", "r²SCAN": -0.15, "PBEsol": -0.15, "RPBE": -0.15}, {"member": "Si", "r²SCAN": -0.25, "PBEsol": -0.2, "RPBE": -0.2}, {"member": "Ti", "r²SCAN": 0.0, "PBEsol": 0.09, "RPBE": 0.08}, {"member": "Fe", "r²SCAN": -0.28, "PBEsol": -0.67, "RPBE": -0.5}, {"member": "Ni", "r²SCAN": -0.76, "PBEsol": -0.81, "RPBE": -0.67}, {"member": "Cu", "r²SCAN": -0.35, "PBEsol": -0.4, "RPBE": -0.27}, {"member": "Zn", "r²SCAN": -0.15, "PBEsol": -0.14, "RPBE": -0.12}, {"member": "Ga", "r²SCAN": -0.21, "PBEsol": -0.16, "RPBE": -0.16}, {"member": "Ge", "r²SCAN": -0.33, "PBEsol": -0.23, "RPBE": -0.23}], "agreement": {"margin": 0.05, "PBEsol against r²SCAN": {"on_each_member's_sign": {"agree": 11, "disagree": 0, "too_close_to_tell": 1}, "on_each_pair's_order": {"agree": 49, "disagree": 4, "too_close_to_tell": 13}, "mean_difference": 0.00417, "mean_absolute_difference_as_percent_of_the_mean_size": 26.3, "mean_absolute_difference_in_changes_between_members_as_percent_of_their_mean_size": 52.1}, "RPBE against r²SCAN": {"on_each_member's_sign": {"agree": 11, "disagree": 0, "too_close_to_tell": 1}, "on_each_pair's_order": {"agree": 49, "disagree": 3, "too_close_to_tell": 14}, "mean_difference": 0.0458, "mean_absolute_difference_as_percent_of_the_mean_size": 25.3, "mean_absolute_difference_in_changes_between_members_as_percent_of_their_mean_size": 34.9}}}, {"quantity": "activation energy in the easiest direction less the perfect crystal's, in eV", "methods_and_checks": [{"for": ["H", "O", "F", "Mg", "Al's own atoms", "Si", "Ti", "Ni", "Cu", "Zn", "Ga", "Ge"], "about": "r²SCAN forms and saddles in the DFT code, from a learned potential's search, with the other methods as single points on those structures, scaled to their own lattices. They're at 0 K, with one defect in a small periodic cell. Each activation energy counts from the lowest state in its own cell, so a boundary that binds the mover can have a higher one than the crystal and still carry more. H, B, C, N and O were made to travel only as interstitials. This sort missed its lab check, of activation energies in metals. Differences between guests in one metal were off by 0.41 eV, or 148% of their measured size. Differences between metals' self-diffusion were off by 0.50 eV, or 54% of their measured size. Most guests' measurements are of the triple product, which includes segregation, and were compared with the route's top over the guest in the perfect crystal. The median of three of our higher-energy boundaries stood for a polycrystal. Each was taken in its easiest direction, though a real polycrystal needs the harder ones too."}, {"for": ["Fe"], "about": "r²SCAN forms and saddles in the DFT code, from a learned potential's search, with the other methods as single points on those structures, scaled to their own lattices. They're at 0 K, with one defect in a small periodic cell. Each activation energy counts from the lowest state in its own cell, so a boundary that binds the mover can have a higher one than the crystal and still carry more. H, B, C, N and O were made to travel only as interstitials. This sort missed its lab check, of activation energies in metals. Differences between guests in one metal were off by 0.41 eV, or 148% of their measured size. Differences between metals' self-diffusion were off by 0.50 eV, or 54% of their measured size. Most guests' measurements are of the triple product, which includes segregation, and were compared with the route's top over the guest in the perfect crystal. The median of three of our higher-energy boundaries stood for a polycrystal. Each was taken in its easiest direction, though a real polycrystal needs the harder ones too."}], "members": [{"member": "H", "r²SCAN": -0.07, "PBEsol": -0.08, "RPBE": -0.05}, {"member": "O", "r²SCAN": -0.45, "PBEsol": -0.37, "RPBE": -0.36}, {"member": "F", "r²SCAN": -0.46, "PBEsol": -0.33, "RPBE": -0.4}, {"member": "Mg", "note": "For Mg in place of Al, with one Al vacancy, at the boundary: its highest hop along [1-10] moves 4 atoms at once, by 8.8 Å in all, in a cell only 10.2 Å wide, so its barrier may depend on that width.", "r²SCAN": -0.63, "PBEsol": -0.63, "RPBE": -0.53}, {"member": "Al's own atoms", "r²SCAN": -0.63, "PBEsol": -0.64, "RPBE": -0.55}, {"member": "Si", "r²SCAN": -0.56, "PBEsol": -0.6, "RPBE": -0.5}, {"member": "Ti", "r²SCAN": -0.77, "PBEsol": -1.02, "RPBE": -0.88}, {"member": "Fe", "r²SCAN": -1.21, "PBEsol": -1.32, "RPBE": -1.06}, {"member": "Ni", "r²SCAN": -1.01, "PBEsol": -0.98, "RPBE": -0.85}, {"member": "Cu", "r²SCAN": -0.81, "PBEsol": -0.85, "RPBE": -0.7}, {"member": "Zn", "r²SCAN": -0.61, "PBEsol": -0.65, "RPBE": -0.5}, {"member": "Ga", "r²SCAN": -0.59, "PBEsol": -0.55, "RPBE": -0.49}, {"member": "Ge", "r²SCAN": -0.59, "PBEsol": -0.62, "RPBE": -0.52}], "agreement": {"margin": 0.05, "PBEsol against r²SCAN": {"on_each_member's_sign": {"agree": 13, "disagree": 0}, "on_each_pair's_order": {"agree": 60, "disagree": 0, "too_close_to_tell": 18}, "mean_difference": -0.0192, "mean_absolute_difference_as_percent_of_the_mean_size": 9.7, "mean_absolute_difference_in_changes_between_members_as_percent_of_their_mean_size": 32.7}, "RPBE against r²SCAN": {"on_each_member's_sign": {"agree": 12, "disagree": 0, "too_close_to_tell": 1}, "on_each_pair's_order": {"agree": 60, "disagree": 0, "too_close_to_tell": 18}, "mean_difference": 0.0769, "mean_absolute_difference_as_percent_of_the_mean_size": 14.5, "mean_absolute_difference_in_changes_between_members_as_percent_of_their_mean_size": 22.9}}}, {"quantity": "activation energy of that mover's dilute flux in the easiest direction less the perfect crystal's, in eV (with the segregation energy counted)", "methods_and_checks": [{"for": ["H", "O", "F", "Mg", "Si", "Ni", "Cu", "Zn", "Ga", "Ge"], "about": "r²SCAN forms and saddles in the DFT code, from a learned potential's search, with the other methods as single points on those structures, scaled to their own lattices. They're at 0 K, with one defect in a small periodic cell. Each activation energy counts from the lowest state in its own cell, so a boundary that binds the mover can have a higher one than the crystal and still carry more. H, B, C, N and O were made to travel only as interstitials. This sort missed its lab check, of activation energies in metals. Differences between guests in one metal were off by 0.41 eV, or 148% of their measured size. Differences between metals' self-diffusion were off by 0.50 eV, or 54% of their measured size. Most guests' measurements are of the triple product, which includes segregation, and were compared with the route's top over the guest in the perfect crystal. The median of three of our higher-energy boundaries stood for a polycrystal. Each was taken in its easiest direction, though a real polycrystal needs the harder ones too."}, {"for": ["Ti"], "about": "r²SCAN forms and saddles in the DFT code, from a learned potential's search, with the other methods as single points on those structures, scaled to their own lattices. They're at 0 K, with one defect in a small periodic cell. Each activation energy counts from the lowest state in its own cell, so a boundary that binds the mover can have a higher one than the crystal and still carry more. H, B, C, N and O were made to travel only as interstitials. This sort missed its lab check, of activation energies in metals. Differences between guests in one metal were off by 0.41 eV, or 148% of their measured size. Differences between metals' self-diffusion were off by 0.50 eV, or 54% of their measured size. Most guests' measurements are of the triple product, which includes segregation, and were compared with the route's top over the guest in the perfect crystal. The median of three of our higher-energy boundaries stood for a polycrystal. Each was taken in its easiest direction, though a real polycrystal needs the harder ones too. The perfect crystal's energy, from which a segregation energy counts, is corrected to a cell of 256 sites, by r²SCAN's change there, in every method. Ti in Al still feels its images in these cells. "}, {"for": ["Fe"], "about": "r²SCAN forms and saddles in the DFT code, from a learned potential's search, with the other methods as single points on those structures, scaled to their own lattices. They're at 0 K, with one defect in a small periodic cell. Each activation energy counts from the lowest state in its own cell, so a boundary that binds the mover can have a higher one than the crystal and still carry more. H, B, C, N and O were made to travel only as interstitials. This sort missed its lab check, of activation energies in metals. Differences between guests in one metal were off by 0.41 eV, or 148% of their measured size. Differences between metals' self-diffusion were off by 0.50 eV, or 54% of their measured size. Most guests' measurements are of the triple product, which includes segregation, and were compared with the route's top over the guest in the perfect crystal. The median of three of our higher-energy boundaries stood for a polycrystal. Each was taken in its easiest direction, though a real polycrystal needs the harder ones too."}], "members": [{"member": "H", "r²SCAN": -0.47, "PBEsol": -0.4, "RPBE": -0.37}, {"member": "O", "r²SCAN": -0.83, "PBEsol": -0.65, "RPBE": -0.66}, {"member": "F", "r²SCAN": -1.12, "PBEsol": -0.92, "RPBE": -0.92}, {"member": "Mg", "note": "For Mg in place of Al, with one Al vacancy, at the boundary: its highest hop along [1-10] moves 4 atoms at once, by 8.8 Å in all, in a cell only 10.2 Å wide, so its barrier may depend on that width.", "r²SCAN": -0.78, "PBEsol": -0.77, "RPBE": -0.68}, {"member": "Si", "r²SCAN": -0.82, "PBEsol": -0.8, "RPBE": -0.69}, {"member": "Ti", "r²SCAN": -0.77, "PBEsol": -0.93, "RPBE": -0.8}, {"member": "Fe", "r²SCAN": -1.49, "PBEsol": -1.98, "RPBE": -1.56}, {"member": "Ni", "r²SCAN": -1.77, "PBEsol": -1.79, "RPBE": -1.52}, {"member": "Cu", "r²SCAN": -1.16, "PBEsol": -1.24, "RPBE": -0.97}, {"member": "Zn", "r²SCAN": -0.76, "PBEsol": -0.79, "RPBE": -0.62}, {"member": "Ga", "r²SCAN": -0.81, "PBEsol": -0.71, "RPBE": -0.65}, {"member": "Ge", "r²SCAN": -0.92, "PBEsol": -0.85, "RPBE": -0.75}], "agreement": {"margin": 0.05, "PBEsol against r²SCAN": {"on_each_member's_sign": {"agree": 12, "disagree": 0}, "on_each_pair's_order": {"agree": 46, "disagree": 4, "too_close_to_tell": 16}, "mean_difference": -0.0108, "mean_absolute_difference_as_percent_of_the_mean_size": 12.2, "mean_absolute_difference_in_changes_between_members_as_percent_of_their_mean_size": 49.5}, "RPBE against r²SCAN": {"on_each_member's_sign": {"agree": 12, "disagree": 0}, "on_each_pair's_order": {"agree": 49, "disagree": 1, "too_close_to_tell": 16}, "mean_difference": 0.126, "mean_absolute_difference_as_percent_of_the_mean_size": 14.6, "mean_absolute_difference_in_changes_between_members_as_percent_of_their_mean_size": 26.2}}}]}